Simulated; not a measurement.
{"series": "Diffusion of Ta along the Σ7 (321)[-111] symmetric tilt boundary of metals", "what_changes": "the host", "about": "These values are gathered from the members' own records, and the series may have further members that aren't given here. A pair of members is compared in the methods that have both. The methods disagree on it if two put it in opposite orders, each by more than any stated margin, and it's otherwise too close to tell if one is within that margin. Signs are counted likewise. A percentage is null where the mean size is within the margin. Agreement between methods doesn't show that they're right.", "quantities": [{"quantity": "activation energy in the easiest direction, in eV", "methods_and_checks": ["r²SCAN forms and saddles in the DFT code, from a learned potential's search, with the other methods as single points on those structures, scaled to their own lattices. They're at 0 K, with one defect in a small periodic cell. Each activation energy counts from the lowest state in its own cell, so a boundary that binds the mover can have a higher one than the crystal and still carry more. H, B, C, N and O were made to travel only as interstitials. This sort missed its lab check, of activation energies in metals. Differences between guests in one metal were off by 0.41 eV, or 148% of their measured size. Differences between metals' self-diffusion were off by 0.50 eV, or 54% of their measured size. Most guests' measurements are of the triple product, which includes segregation, and were compared with the route's top over the guest in the perfect crystal. The median of three of our higher-energy boundaries stood for a polycrystal. Each was taken in its easiest direction, though a real polycrystal needs the harder ones too."], "members": [{"member": "Cu (fcc)", "note": "For Ta in place of Cu, with one Cu vacancy, at the boundary: its highest hop along [-111] moves 6 atoms at once, by 8.6 Å in all, in a cell only 9.1 Å wide, so its barrier may depend on that width.", "r²SCAN": 1.77, "PBEsol": 1.83, "RPBE": 1.55}, {"member": "Mo (bcc)", "r²SCAN": 3.3, "PBEsol": 3.27, "RPBE": 3.13}, {"member": "Rh (fcc)", "r²SCAN": 1.96, "PBEsol": 2.01, "RPBE": 1.77}, {"member": "Ir (fcc)", "r²SCAN": 3.01, "PBEsol": 3.05, "RPBE": 2.74}], "agreement": {"margin": 0.05, "all methods": {"on_each_member's_sign": {"agree": 4, "disagree": 0}, "on_each_pair's_order": {"agree": 6, "disagree": 0}}, "PBEsol against r²SCAN": {"on_each_member's_sign": {"agree": 4, "disagree": 0}, "on_each_pair's_order": {"agree": 6, "disagree": 0}, "mean_difference": 0.03, "mean_absolute_difference_as_percent_of_the_mean_size": 1.8, "mean_absolute_difference_in_changes_between_members_as_percent_of_their_mean_size": 5.0}, "RPBE against r²SCAN": {"on_each_member's_sign": {"agree": 4, "disagree": 0}, "on_each_pair's_order": {"agree": 6, "disagree": 0}, "mean_difference": -0.212, "mean_absolute_difference_as_percent_of_the_mean_size": 8.5, "mean_absolute_difference_in_changes_between_members_as_percent_of_their_mean_size": 5.9}}}, {"quantity": "segregation energy of the lowest state, in eV (negative where it's bound)", "methods_and_checks": ["r²SCAN forms and saddles in the DFT code, from a learned potential's search, with the other methods as single points on those structures, scaled to their own lattices. They're at 0 K, with one defect in a small periodic cell. Each activation energy counts from the lowest state in its own cell, so a boundary that binds the mover can have a higher one than the crystal and still carry more. H, B, C, N and O were made to travel only as interstitials. This sort missed its lab check, of activation energies in metals. Differences between guests in one metal were off by 0.41 eV, or 148% of their measured size. Differences between metals' self-diffusion were off by 0.50 eV, or 54% of their measured size. Most guests' measurements are of the triple product, which includes segregation, and were compared with the route's top over the guest in the perfect crystal. The median of three of our higher-energy boundaries stood for a polycrystal. Each was taken in its easiest direction, though a real polycrystal needs the harder ones too."], "members": [{"member": "Cu (fcc)", "note": "For Ta in place of Cu, with one Cu vacancy, at the boundary: its highest hop along [-111] moves 6 atoms at once, by 8.6 Å in all, in a cell only 9.1 Å wide, so its barrier may depend on that width.", "r²SCAN": -0.78, "PBEsol": -0.79, "RPBE": -0.58}, {"member": "Mo (bcc)", "r²SCAN": -0.16, "PBEsol": -0.18, "RPBE": -0.16}, {"member": "Rh (fcc)", "r²SCAN": -0.06, "PBEsol": -0.11, "RPBE": -0.05}, {"member": "Ir (fcc)", "r²SCAN": -0.16, "PBEsol": -0.19, "RPBE": -0.16}], "agreement": {"margin": 0.05, "all methods": {"on_each_member's_sign": {"agree": 3, "disagree": 0, "too_close_to_tell": 1}, "on_each_pair's_order": {"agree": 5, "disagree": 0, "too_close_to_tell": 1}}, "PBEsol against r²SCAN": {"on_each_member's_sign": {"agree": 4, "disagree": 0}, "on_each_pair's_order": {"agree": 5, "disagree": 0, "too_close_to_tell": 1}, "mean_difference": -0.0275, "mean_absolute_difference_as_percent_of_the_mean_size": 9.5, "mean_absolute_difference_in_changes_between_members_as_percent_of_their_mean_size": 6.0}, "RPBE against r²SCAN": {"on_each_member's_sign": {"agree": 3, "disagree": 0, "too_close_to_tell": 1}, "on_each_pair's_order": {"agree": 5, "disagree": 0, "too_close_to_tell": 1}, "mean_difference": 0.0525, "mean_absolute_difference_as_percent_of_the_mean_size": 18.1, "mean_absolute_difference_in_changes_between_members_as_percent_of_their_mean_size": 28.2}}}, {"quantity": "activation energy in the easiest direction less the perfect crystal's, in eV", "methods_and_checks": ["r²SCAN forms and saddles in the DFT code, from a learned potential's search, with the other methods as single points on those structures, scaled to their own lattices. They're at 0 K, with one defect in a small periodic cell. Each activation energy counts from the lowest state in its own cell, so a boundary that binds the mover can have a higher one than the crystal and still carry more. H, B, C, N and O were made to travel only as interstitials. This sort missed its lab check, of activation energies in metals. Differences between guests in one metal were off by 0.41 eV, or 148% of their measured size. Differences between metals' self-diffusion were off by 0.50 eV, or 54% of their measured size. Most guests' measurements are of the triple product, which includes segregation, and were compared with the route's top over the guest in the perfect crystal. The median of three of our higher-energy boundaries stood for a polycrystal. Each was taken in its easiest direction, though a real polycrystal needs the harder ones too."], "members": [{"member": "Cu (fcc)", "note": "For Ta in place of Cu, with one Cu vacancy, at the boundary: its highest hop along [-111] moves 6 atoms at once, by 8.6 Å in all, in a cell only 9.1 Å wide, so its barrier may depend on that width.", "r²SCAN": -0.12, "PBEsol": -0.14, "RPBE": -0.21}, {"member": "Mo (bcc)", "r²SCAN": -1.19, "PBEsol": -1.03, "RPBE": -0.88}, {"member": "Rh (fcc)", "r²SCAN": -1.75, "PBEsol": -2.04, "RPBE": -1.69}, {"member": "Ir (fcc)", "r²SCAN": -1.37, "PBEsol": -1.69, "RPBE": -1.37}], "agreement": {"margin": 0.05, "all methods": {"on_each_member's_sign": {"agree": 4, "disagree": 0}, "on_each_pair's_order": {"agree": 6, "disagree": 0}}, "PBEsol against r²SCAN": {"on_each_member's_sign": {"agree": 4, "disagree": 0}, "on_each_pair's_order": {"agree": 6, "disagree": 0}, "mean_difference": -0.117, "mean_absolute_difference_as_percent_of_the_mean_size": 17.8, "mean_absolute_difference_in_changes_between_members_as_percent_of_their_mean_size": 33.7}, "RPBE against r²SCAN": {"on_each_member's_sign": {"agree": 4, "disagree": 0}, "on_each_pair's_order": {"agree": 6, "disagree": 0}, "mean_difference": 0.07, "mean_absolute_difference_as_percent_of_the_mean_size": 10.4, "mean_absolute_difference_in_changes_between_members_as_percent_of_their_mean_size": 24.9}}}, {"quantity": "activation energy of that mover's dilute flux in the easiest direction less the perfect crystal's, in eV (with the segregation energy counted)", "methods_and_checks": ["r²SCAN forms and saddles in the DFT code, from a learned potential's search, with the other methods as single points on those structures, scaled to their own lattices. They're at 0 K, with one defect in a small periodic cell. Each activation energy counts from the lowest state in its own cell, so a boundary that binds the mover can have a higher one than the crystal and still carry more. H, B, C, N and O were made to travel only as interstitials. This sort missed its lab check, of activation energies in metals. Differences between guests in one metal were off by 0.41 eV, or 148% of their measured size. Differences between metals' self-diffusion were off by 0.50 eV, or 54% of their measured size. Most guests' measurements are of the triple product, which includes segregation, and were compared with the route's top over the guest in the perfect crystal. The median of three of our higher-energy boundaries stood for a polycrystal. Each was taken in its easiest direction, though a real polycrystal needs the harder ones too."], "members": [{"member": "Cu (fcc)", "note": "For Ta in place of Cu, with one Cu vacancy, at the boundary: its highest hop along [-111] moves 6 atoms at once, by 8.6 Å in all, in a cell only 9.1 Å wide, so its barrier may depend on that width.", "r²SCAN": -0.9, "PBEsol": -0.93, "RPBE": -0.79}, {"member": "Mo (bcc)", "r²SCAN": -1.34, "PBEsol": -1.2, "RPBE": -1.04}, {"member": "Rh (fcc)", "r²SCAN": -1.81, "PBEsol": -2.15, "RPBE": -1.74}, {"member": "Ir (fcc)", "r²SCAN": -1.53, "PBEsol": -1.88, "RPBE": -1.53}], "agreement": {"margin": 0.05, "all methods": {"on_each_member's_sign": {"agree": 4, "disagree": 0}, "on_each_pair's_order": {"agree": 6, "disagree": 0}}, "PBEsol against r²SCAN": {"on_each_member's_sign": {"agree": 4, "disagree": 0}, "on_each_pair's_order": {"agree": 6, "disagree": 0}, "mean_difference": -0.145, "mean_absolute_difference_as_percent_of_the_mean_size": 15.4, "mean_absolute_difference_in_changes_between_members_as_percent_of_their_mean_size": 61.0}, "RPBE against r²SCAN": {"on_each_member's_sign": {"agree": 4, "disagree": 0}, "on_each_pair's_order": {"agree": 6, "disagree": 0}, "mean_difference": 0.12, "mean_absolute_difference_as_percent_of_the_mean_size": 8.6, "mean_absolute_difference_in_changes_between_members_as_percent_of_their_mean_size": 32.2}}}]}